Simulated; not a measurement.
{"series": "Core-level shifts of the host's atoms around a guest on a site of S in bulk 2H-WS₂", "what_changes": "the guest and the charge, and with them at times the shape or the kind of site", "about": "These values are gathered from the members' own records, and the series may have further members that aren't given here. A pair of members is compared in the methods that have both. The methods disagree on it if two put it in opposite orders, each by more than any stated margin, and it's otherwise too close to tell if one is within that margin. Signs are counted likewise. A percentage is null where the mean size is within the margin. Agreement between methods doesn't show that they're right.", "quantities": [{"quantity": "the W 4f shift of the defect's own W, or else of the one whose bonds it changes most, or if our count of bonds finds none, of the one within 5.5 Å that has the largest initial-state shift, against its own site in the perfect crystal (or, if it's on none, the mean of the sites), in eV", "methods_and_checks": ["Each is a ΔSCF shift in VASP, with a whole core hole, on r²SCAN's structure in a cell of 120 sites, and is positive for a higher binding energy. A small v is a vacancy. This method missed its lab check: r²SCAN's shifts of hosts' atoms were a mean 56% off those measured for the same bonds at surfaces, at interfaces and in films, mostly too large at charged defects and too small at neutral ones, and its shifts of guests were 89% off. That of Si–H in silicon had the wrong sign, and no metal's line was checked."], "members": [{"member": "C_S(-2)", "note": "The W is on or near a site of its own, 2.0 Å from the nearest part of the defect, and has 1 C at 2.03 Å and 5 S at 2.41 to 2.43 Å.", "r²SCAN": -1.16, "HSE06": -1.19, "PBEsol": -1.13}, {"member": "C_S(0)", "note": "The W is on or near a site of its own, 2.0 Å from the nearest part of the defect, and has 1 C at 2.02 Å and 5 S at 2.41 to 2.44 Å.", "r²SCAN": -0.2, "HSE06": -0.18, "PBEsol": -0.2}, {"member": "Cl_S(+1)", "note": "The W is on or near a site of its own, 2.5 Å from the nearest part of the defect, and has 5 S at 2.39 to 2.40 Å and 1 Cl at 2.47 Å.", "r²SCAN": 0.67, "HSE06": 0.7, "PBEsol": 0.65}, {"member": "N_S(-1)", "note": "The W is on or near a site of its own, 2.0 Å from the nearest part of the defect, and has 1 N at 2.03 Å and 5 S at 2.41 to 2.42 Å.", "r²SCAN": -0.43, "HSE06": -0.43, "PBEsol": -0.43}, {"member": "Se_S(0)", "note": "The W is on or near a site of its own, 2.5 Å from the nearest part of the defect, and has 5 S at 2.40 Å and 1 Se at 2.52 Å.", "r²SCAN": -0.07, "HSE06": -0.07, "PBEsol": -0.06}], "agreement": {"margin": 0.1, "all methods": {"on_each_member's_sign": {"agree": 4, "disagree": 0, "too_close_to_tell": 1}, "on_each_pair's_order": {"agree": 10, "disagree": 0}}, "HSE06 against r²SCAN": {"on_each_member's_sign": {"agree": 4, "disagree": 0, "too_close_to_tell": 1}, "on_each_pair's_order": {"agree": 10, "disagree": 0}, "mean_difference": 0.004, "mean_absolute_difference_as_percent_of_the_mean_size": 3.2, "mean_absolute_difference_in_changes_between_members_as_percent_of_their_mean_size": 3.5}, "PBEsol against r²SCAN": {"on_each_member's_sign": {"agree": 4, "disagree": 0, "too_close_to_tell": 1}, "on_each_pair's_order": {"agree": 10, "disagree": 0}, "mean_difference": 0.004, "mean_absolute_difference_as_percent_of_the_mean_size": 2.4, "mean_absolute_difference_in_changes_between_members_as_percent_of_their_mean_size": 2.7}}}, {"quantity": "the S 2p shift of any S that is bonded to H, or else of the defect's own S, or else of the one whose bonds it changes most, or if our count of bonds finds none, of the one within 5.5 Å that has the largest initial-state shift, against its own site in the perfect crystal (or, if it's on none, the mean of the sites), in eV", "methods_and_checks": ["Each is a ΔSCF shift in VASP, with a whole core hole, on r²SCAN's structure in a cell of 120 sites, and is positive for a higher binding energy. A small v is a vacancy. This method missed its lab check: r²SCAN's shifts of hosts' atoms were a mean 56% off those measured for the same bonds at surfaces, at interfaces and in films, mostly too large at charged defects and too small at neutral ones, and its shifts of guests were 89% off. That of Si–H in silicon had the wrong sign, and no metal's line was checked. In our tests on a few gas molecules, the frozen core of this PAW file for S made S 2p shifts about 6% larger than all-electron ΔSCF's in PySCF."], "members": [{"member": "C_S(-2)", "note": "The S is on or near a site of its own, 2.8 Å from the nearest part of the defect, and has 3 W at 2.42 to 2.43 Å and 1 C at 2.80 Å. It was chosen for its initial-state shift.", "r²SCAN": -1.25, "HSE06": -1.3, "PBEsol": -1.19}, {"member": "C_S(0)", "note": "The S is on or near a site of its own, 4.0 Å from the nearest part of the defect, and has 3 W at 2.39 to 2.41 Å. It was chosen for its initial-state shift.", "r²SCAN": -0.09, "HSE06": -0.08, "PBEsol": -0.09}, {"member": "Cl_S(+1)", "note": "The S is on or near a site of its own, 3.2 Å from the nearest part of the defect, and has 3 W at 2.40 Å. It was chosen for its initial-state shift.", "r²SCAN": 0.54, "HSE06": 0.55, "PBEsol": 0.51}, {"member": "N_S(-1)", "note": "The S is on or near a site of its own, 2.8 Å from the nearest part of the defect, and has 3 W at 2.41 to 2.42 Å and 1 N at 2.76 Å. It was chosen for its initial-state shift.", "r²SCAN": -0.64, "HSE06": -0.65, "PBEsol": -0.61}, {"member": "Se_S(0)", "note": "The S is on or near a site of its own, 3.4 Å from the nearest part of the defect, and has 3 W at 2.40 Å. It was chosen for its initial-state shift.", "r²SCAN": 0.02, "HSE06": 0.03, "PBEsol": 0.03}], "agreement": {"margin": 0.1, "all methods": {"on_each_member's_sign": {"agree": 3, "disagree": 0, "too_close_to_tell": 2}, "on_each_pair's_order": {"agree": 10, "disagree": 0}}, "HSE06 against r²SCAN": {"on_each_member's_sign": {"agree": 3, "disagree": 0, "too_close_to_tell": 2}, "on_each_pair's_order": {"agree": 10, "disagree": 0}, "mean_difference": -0.006, "mean_absolute_difference_as_percent_of_the_mean_size": 3.5, "mean_absolute_difference_in_changes_between_members_as_percent_of_their_mean_size": 3.3}, "PBEsol against r²SCAN": {"on_each_member's_sign": {"agree": 3, "disagree": 0, "too_close_to_tell": 2}, "on_each_pair's_order": {"agree": 10, "disagree": 0}, "mean_difference": 0.014, "mean_absolute_difference_as_percent_of_the_mean_size": 5.1, "mean_absolute_difference_in_changes_between_members_as_percent_of_their_mean_size": 5.0}}}]}